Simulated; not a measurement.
{"property": "how strain changes a point defect's energies", "host": "zinc-blende GaAs", "formula": "GaAs", "defect": "Te on a site of As", "symbol": "Te_As", "method": "Plane-wave PAW DFT, in a supercell of 256 sites with one k-point away from Γ, Gaussian smearing of 0.01 eV and no symmetry, at 0 K and without vibrations, dispersion or spin–orbit coupling. Each charge starts from its own lowest site, structure and spin, which a search of many sites, rebonded shapes and random moves had found in r²SCAN and HSE06, without strain and with an older build. HSE06 relaxed the atoms to 0.005 eV/Å without strain, and to 0.01 at each strain of the series. DD-r²SCAN and r²SCAN each moved the atoms again, without strain. Each method has its own lattice and elastic constants, and its cutoff's middle is 390 eV in HSE06, 450 eV in DD-r²SCAN and 450 eV in r²SCAN. DD-r²SCAN is a dielectric-dependent global hybrid on r²SCAN, whose 8.6% of exact exchange is the inverse of r²SCAN's optical permittivity. G₀W₀ gives only the slope of the host's gap, on r²SCAN's orbitals and lattice and among 6×6×6 k-points, and warned that its gap or screening isn't converged. Each relaxed cell was searched for lower electronic states. A strained one starts from the unstrained structure and magnetic order, so another form may come lower under strain. Dipoles come from the stress less the perfect supercell's, averaged over the defect's own symmetry. Charged formation energies have Kumagai and Oba's correction, with r²SCAN's static permittivity and its slope in the strain. Their dipoles take the band edge's own slope, in place of the program's estimated offset.", "known_error": "Against measurements, and as a share of their mean size, HSE06 missed the volumes of 12 dopants in Si, Ge, GaAs and diamond by 20% on average, the pressure shifts of 16 levels in Si, Ge, GaAs and InP by 19%, and the traceless dipoles of 6 defects in Si and diamond by 26%, with every clear sign right. Most of those levels' shifts are largely the band's own. No other host was checked, and so no oxide or nitride.", "definitions": "Strain and stress are positive in tension. The conventional cell's a lies along x and its b in the plane of x and y, and tensors are listed as xx, yy, zz, yz, xz and xy. The elastic dipole is minus the formation energy's slope in the strain, with the atoms' chemical potentials fixed. The relaxation volume is that energy's slope in the pressure, where 1 Å³ is 6.24 meV/GPa. It's the crystal's change of volume at a fixed number of sites. An atom's listed neighbours are only its nearest, and may leave out bonds that are over about a tenth longer. A charged defect's values depend on where its electrons go, and have the Fermi level tied to the valence band's top unless they name the conduction band. Where a strain splits either edge, dipoles and slopes take its mean, while the series takes the highest valence state and the lowest conduction one. Under biaxial strain the crystal is a film on the named plane with a free face, and under uniaxial stress a bar along the named direction with free sides, both by linear elasticity.", "notes": [], "host_crystal": {"space_group": "F-43m", "a_b_c_Å": {"HSE06": [5.684, 5.684, 5.684], "DD-r²SCAN": [5.658, 5.658, 5.658], "r²SCAN": [5.668, 5.668, 5.668]}, "volume_per_atom_Å3": {"HSE06": 22.95, "DD-r²SCAN": 22.64, "r²SCAN": 22.76}, "bulk_modulus_GPa": {"HSE06": 72, "DD-r²SCAN": 75, "r²SCAN": 72}, "elastic_constants_in_HSE06_GPa": {"C11": 117, "C12": 50, "C44": 60}, "band_gap_eV": {"HSE06": 1.28, "DD-r²SCAN": 1.4, "r²SCAN": 0.96}, "gap_under_pressure_meV_per_GPa": {"HSE06": 117.0, "DD-r²SCAN": 113.9, "r²SCAN": 110.7, "G₀W₀": 123.9}, "dipole_to_add_per_unit_charge_for_the_conduction_band_in_HSE06_eV": [8.4, 8.4, 8.4, 0.0, 0.0, 0.0]}, "states": [{"charge": 1, "net_spin_μB": 0, "structure_in_HSE06": {"point_group_within_0.04_Å": "-43m", "in_words": "One Te has 4 Ga at 2.69 Å, and lies on a site of As, which in the perfect crystal has 4 neighbours at a mean 2.46 Å.", "nearest_atoms_Å": ["Te 0.00 0.00 0.00", "Ga 1.55 -1.55 -1.55", "Ga -1.55 1.55 -1.55", "Ga -1.55 -1.55 1.55", "Ga 1.55 1.55 1.55"]}, "Bader_charges_and_volumes_in_HSE06": "Te -0.61 e and 37.1 Å³; the perfect host's As -0.82 e and 29.4 Å³; the perfect host's Ga +0.82 e and 16.5 Å³", "elastic_dipole_eV": {"HSE06": [6.2, 6.2, 6.2, 0.0, 0.0, 0.0], "DD-r²SCAN": [6.4, 6.4, 6.4, 0.0, 0.0, 0.0], "r²SCAN": [6.4, 6.4, 6.4, 0.0, 0.0, 0.0]}, "relaxation_volume_Å3": {"HSE06": 13.7, "DD-r²SCAN": 13.8, "r²SCAN": 14.1}, "relaxation_volume_with_the_Fermi_level_at_the_conduction_band_Å3": {"HSE06": 32.5, "DD-r²SCAN": 32.0, "r²SCAN": 31.9}, "slopes_of_the_formation_energy": {"meV_per_%_of_biaxial_strain": {"(0 0 1)": {"HSE06": -71, "DD-r²SCAN": -74, "r²SCAN": -73}}, "meV_per_%_of_strain_under_uniaxial_stress": {"[1 1 0]": {"HSE06": -35, "DD-r²SCAN": -36, "r²SCAN": -36}}}}], "agreement_of_the_methods": "Each of the defect's volumes and slopes has 3 methods. Of the 4 that aren't close to zero, they agree on every sign, and their range is a median 3% of the largest size.", "series_in_HSE06": {"hydrostatic_pressure": {"volume_change_%": [-1.5, 0.0, 1.5], "pressure_GPa": [1.12, 0.0, -1.04], "band_gap_eV": [1.413, 1.285, 1.158], "charge_+1": {"change_in_formation_energy_meV": [93, 0, -90], "the_same_at_the_conduction_band_meV": [222, 0, -217], "mean_distance_from_Te_to_its_4_nearest_Ga_Å": [2.675, 2.689, 2.703]}}, "biaxial_strain_on_(0 0 1)": {"strain_%": [-2.0, -1.0, 0.0, 1.0, 2.0], "stress_GPa": [-2.67, -1.29, 0.0, 1.2, 2.32], "volume_change_per_unit_strain": 1.15, "band_gap_eV": [1.392, 1.342, 1.285, 1.114, 0.947], "rise_of_the_valence_top_beyond_its_mean_slope_meV": [82, 39, 0, 72, 141], "what_spin–orbit_coupling_would_add_to_that_rise_meV": [1, 1, 0, -29, -48], "charge_+1": {"change_in_formation_energy_meV": [223, 109, 0, 1, -1], "the_same_at_the_conduction_band_meV": [331, 167, 0, -169, -339], "mean_distance_from_Te_to_its_4_nearest_Ga_Å": [2.668, 2.678, 2.689, 2.7, 2.711]}}, "uniaxial_stress_along_[1 1 0]": {"strain_%": [-1.0, 0.0, 1.0], "stress_GPa": [-1.25, 0.0, 1.19], "volume_change_per_unit_strain": 0.56, "band_gap_eV": [1.27, 1.285, 1.2], "rise_of_the_valence_top_beyond_its_mean_slope_meV": [59, 0, 34], "what_spin–orbit_coupling_would_add_to_that_rise_meV": [-24, 0, -7], "charge_+1": {"change_in_formation_energy_meV": [94, 0, 0], "the_same_at_the_conduction_band_meV": [79, 0, -85], "mean_distance_from_Te_to_its_4_nearest_Ga_Å": [2.684, 2.689, 2.694]}}}, "run_times": ["HSE06 relaxation and search for lower states of the perfect supercell, in the DFT code (256 atoms): 90 s on one H200.", "HSE06 relaxation and search for lower states, in the DFT code (256 atoms): 107 s on one H100.", "HSE06 relaxations and searches for lower states under strain of the perfect supercell, in the DFT code, 3 runs (256 atoms): 169 to 311 s each on one H200.", "HSE06 relaxations and searches for lower states under strain, in the DFT code (256 atoms): 743 s on one H100.", "DD-r²SCAN relaxation and search for lower states of the perfect supercell, in the DFT code (256 atoms): 122 s on one H200.", "DD-r²SCAN relaxation and search for lower states, in the DFT code (256 atoms): 147 s on one H100.", "r²SCAN relaxation and search for lower states of the perfect supercell, in the DFT code (256 atoms): 281 s on 32 vCPUs (AMD EPYC).", "r²SCAN relaxation and search for lower states, in the DFT code (256 atoms): 535 s on 32 vCPUs (Intel Xeon 6975P-C)."]}